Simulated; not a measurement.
{"series": "Paramagnetic Au on a cation's site, where that cation's formal charge and the defect's charge add to +4, with S = 1/2", "what_changes": "the host or the site, and with them perhaps the atom that holds the spin", "about": "These values are gathered from the members' own records, and the series may have further members that aren't given here. A pair of members is compared in the methods that have both. The methods disagree on it if two put it in opposite orders, each by more than any stated margin, and it's otherwise too close to tell if one is within that margin. Signs are counted likewise. A percentage is null where the mean size is within the margin. Agreement between methods doesn't show that they're right.", "quantities": [{"quantity": "the isotropic hyperfine coupling of ¹⁹⁷Au, in MHz", "methods_and_checks": ["These are calculated by DFT in VASP, in HSE06, a dielectric-dependent PBE0, r²SCAN and PBEsol, all at HSE06's static structure, with no spin–orbit coupling. Even in the hybrids, a small isotropic part can be off by tens of per cent or more for that reason, as each record's tests on radicals show. Each cell has one k-point. For the same spin density a coupling goes as 1/S. Against measured couplings, HSE06's median error in size was 7% for nuclei other than transition-metal guests' own, which passed our check, and 39% for those, which missed it: d³ and d⁵ ions were too small, and the d⁷ and d⁸ ions of Co, Ni and Cu too large."], "members": [{"member": "Au_Al(+1) in α-Al₂O₃", "HSE06": -106.0, "DD-PBE0": -116.0, "r²SCAN": -87.3}, {"member": "Au_Ga(+1) in crystalline InGaZnO₄, with Ga and Zn ordered in rows", "HSE06": -24.9, "DD-PBE0": -25.8, "r²SCAN": 17.5, "PBEsol": 33.1}, {"member": "Au_Ga(+1) in β-Ga₂O₃", "note": "on site 2 of Ga's 2 kinds (6 O at a mean 2.00 Å in the crystal)", "HSE06": -74.9, "DD-PBE0": -77.2, "r²SCAN": -52.7}, {"member": "Au_Ge(0) in rutile GeO₂", "HSE06": -90.2, "DD-PBE0": -90.7, "r²SCAN": -72.9}, {"member": "Au_Hf(0) in Hf₀.₅Zr₀.₅O₂ in hafnia's polar orthorhombic form, with Hf and Zr in alternate (001) planes", "note": "a small coupling of Zr is rough", "HSE06": 14.6, "DD-PBE0": 23.6, "r²SCAN": 53.1, "PBEsol": 68.8}, {"member": "Au_Hf(0) in monoclinic HfO₂", "note": "never the lowest charge", "HSE06": 1.01, "DD-PBE0": 1.69, "r²SCAN": 6.3, "PBEsol": 12.7}, {"member": "Au_In(+1) in bixbyite In₂O₃", "note": "on site 1 of In's 2 kinds (6 O at a mean 2.18 Å in the crystal); never the lowest charge", "HSE06": -43.7, "DD-PBE0": -41.5, "r²SCAN": -20.1}, {"member": "Au_Mg(+2) in rock-salt MgO", "HSE06": -73.2, "DD-PBE0": -85.1, "r²SCAN": -52.5}, {"member": "Au_Si(0) in α-quartz SiO₂", "HSE06": -74.8, "DD-PBE0": -98.6, "r²SCAN": -58.5}, {"member": "Au_Si(0) in β-Si₃N₄", "note": "another state is close", "HSE06": -124.0, "DD-PBE0": -125.0, "r²SCAN": -99.1}, {"member": "Au_Sn(0) in rutile SnO₂", "HSE06": -90.3, "DD-PBE0": -89.7, "r²SCAN": -71.0}, {"member": "Au_Ti(0) in tetragonal SrTiO₃", "note": "its own record has a further note; never the lowest charge", "HSE06": -58.4, "DD-PBE0": -49.3, "r²SCAN": -40.7}, {"member": "Au_Zn(+2) in wurtzite ZnO", "HSE06": -24.1, "DD-PBE0": -20.4, "r²SCAN": 12.6, "PBEsol": 15.3}, {"member": "Au_Zr(0) in monoclinic ZrO₂", "note": "a small coupling of Zr is rough; never the lowest charge", "HSE06": 1.09, "DD-PBE0": 2.14, "r²SCAN": 6.24, "PBEsol": 12.7}]}, {"quantity": "the net spin in the space that is nearer to the guest than to any other atom, in electrons", "methods_and_checks": ["These are calculated by DFT in VASP, in HSE06, a dielectric-dependent PBE0, r²SCAN and PBEsol, all at HSE06's static structure, with no spin–orbit coupling. Even in the hybrids, a small isotropic part can be off by tens of per cent or more for that reason, as each record's tests on radicals show. Each cell has one k-point. For the same spin density a coupling goes as 1/S. Against measured couplings, HSE06's median error in size was 7% for nuclei other than transition-metal guests' own, which passed our check, and 39% for those, which missed it: d³ and d⁵ ions were too small, and the d⁷ and d⁸ ions of Co, Ni and Cu too large."], "members": [{"member": "Au_Al(+1) in α-Al₂O₃", "HSE06": 0.408, "DD-PBE0": 0.416, "r²SCAN": 0.404, "PBEsol": 0.386}, {"member": "Au_Ga(+1) in crystalline InGaZnO₄, with Ga and Zn ordered in rows", "HSE06": 0.24, "DD-PBE0": 0.241, "r²SCAN": 0.246, "PBEsol": 0.234}, {"member": "Au_Ga(+1) in β-Ga₂O₃", "note": "on site 2 of Ga's 2 kinds (6 O at a mean 2.00 Å in the crystal)", "HSE06": 0.392, "DD-PBE0": 0.395, "r²SCAN": 0.389, "PBEsol": 0.371}, {"member": "Au_Ge(0) in rutile GeO₂", "HSE06": 0.469, "DD-PBE0": 0.471, "r²SCAN": 0.457, "PBEsol": 0.422}, {"member": "Au_Hf(0) in Hf₀.₅Zr₀.₅O₂ in hafnia's polar orthorhombic form, with Hf and Zr in alternate (001) planes", "note": "a small coupling of Zr is rough", "HSE06": 0.335, "DD-PBE0": 0.338, "r²SCAN": 0.343, "PBEsol": 0.329}, {"member": "Au_Hf(0) in monoclinic HfO₂", "note": "never the lowest charge", "HSE06": 0.01, "DD-PBE0": 0.011, "r²SCAN": 0.015, "PBEsol": 0.021}, {"member": "Au_In(+1) in bixbyite In₂O₃", "note": "on site 1 of In's 2 kinds (6 O at a mean 2.18 Å in the crystal); never the lowest charge", "HSE06": 0.379, "DD-PBE0": 0.38, "r²SCAN": 0.373, "PBEsol": 0.352}, {"member": "Au_Mg(+2) in rock-salt MgO", "HSE06": 0.383, "DD-PBE0": 0.391, "r²SCAN": 0.381, "PBEsol": 0.364}, {"member": "Au_Si(0) in α-quartz SiO₂", "HSE06": 0.278, "DD-PBE0": 0.27, "r²SCAN": 0.278, "PBEsol": 0.262}, {"member": "Au_Si(0) in β-Si₃N₄", "note": "another state is close", "HSE06": 0.28, "DD-PBE0": 0.281, "r²SCAN": 0.283, "PBEsol": 0.263}, {"member": "Au_Sn(0) in rutile SnO₂", "HSE06": 0.417, "DD-PBE0": 0.418, "r²SCAN": 0.412, "PBEsol": 0.388}, {"member": "Au_Ti(0) in tetragonal SrTiO₃", "note": "its own record has a further note; never the lowest charge", "HSE06": 0.429, "DD-PBE0": 0.419, "r²SCAN": 0.411, "PBEsol": 0.383}, {"member": "Au_Zn(+2) in wurtzite ZnO", "HSE06": 0.208, "DD-PBE0": 0.211, "r²SCAN": 0.178, "PBEsol": 0.149}, {"member": "Au_Zr(0) in monoclinic ZrO₂", "note": "a small coupling of Zr is rough; never the lowest charge", "HSE06": 0.009, "DD-PBE0": 0.01, "r²SCAN": 0.014, "PBEsol": 0.019}], "agreement": {"margin": 0.02, "all methods": {"on_each_member's_sign": {"agree": 12, "disagree": 0, "too_close_to_tell": 2}, "on_each_pair's_order": {"agree": 79, "disagree": 0, "too_close_to_tell": 12}}, "DD-PBE0 against HSE06": {"on_each_member's_sign": {"agree": 12, "disagree": 0, "too_close_to_tell": 2}, "on_each_pair's_order": {"agree": 82, "disagree": 0, "too_close_to_tell": 9}, "mean_difference": 0.00107, "mean_absolute_difference_as_percent_of_the_mean_size": 1.2, "mean_absolute_difference_in_changes_between_members_as_percent_of_their_mean_size": 3.1}, "r²SCAN against HSE06": {"on_each_member's_sign": {"agree": 12, "disagree": 0, "too_close_to_tell": 2}, "on_each_pair's_order": {"agree": 82, "disagree": 0, "too_close_to_tell": 9}, "mean_difference": -0.00379, "mean_absolute_difference_as_percent_of_the_mean_size": 2.5, "mean_absolute_difference_in_changes_between_members_as_percent_of_their_mean_size": 7.1}, "PBEsol against HSE06": {"on_each_member's_sign": {"agree": 12, "disagree": 0, "too_close_to_tell": 2}, "on_each_pair's_order": {"agree": 79, "disagree": 0, "too_close_to_tell": 12}, "mean_difference": -0.021, "mean_absolute_difference_as_percent_of_the_mean_size": 7.9, "mean_absolute_difference_in_changes_between_members_as_percent_of_their_mean_size": 14.6}}}]}